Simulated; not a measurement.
{"reaction": "VCl4 + HN(CH3)2 → V(N(CH3)2)Cl3 + HCl", "what": "Protolysis in the gas: the N(CH3)2 of HN(CH3)2 takes the place of Cl on V, and that leaves with its H.", "about": "One reaction of two uncharged molecules in the gas. The first is a precursor for atomic layer or chemical vapour deposition, a fragment of one or the product of its earlier exchanges, and the other a co-reactant, etchant, by-product or radical that it may meet. Such reactions run where doses overlap, and are only analogues of those on a surface. The reaction was listed by rule, so the same pair may react faster in another way, and its molecules may never have been made. Each is taken as a monomer, though some, such as BH3 and many of Al's, dimerise. Formulas show which atoms are joined, and no multiple bonds.", "method": {"program": "PySCF 2.15.1, in Gaussian basis sets with density fitting. Elements beyond Kr have scalar-relativistic core potentials, and lighter ones no relativity.", "search": "The learned potential OrbMol-v2 searched each molecule's shapes, conformers and spins. It sought the path from random guesses with the bonds half made, and by drawing the free molecules together, and followed each saddle down on both sides. Isomers of one complex are taken to interconvert freely.", "structures": "The lowest few forms of each molecule and the lowest path's saddles were relaxed in ωB97X-D3(BJ), in def2-TZVP with def2-SVP on C and H. So were that path's intermediates, and the reactants' complex and the deepest one where the potential binds them by over 34 kJ/mol, in one whole spin. That functional also gave the harmonic vibrations (by finite differences), the dipoles, the Mayer bond orders and the Hirshfeld charges, whose free atoms are spherical, spin-restricted Hartree–Fock ones.", "energies": "Single points on those structures in def2-TZVPD, with no counterpoise correction. ωB97M-V is the main method, and each molecule has the spin that is lowest in it. Open shells are unrestricted, and so is a singlet saddle, pair's complex or molecule with a partly filled d shell, where ωB97X-D3(BJ) finds that lower. Those states were tested for stability only in that functional, from which the others start. The d⁰ molecules of Cr, Ru and Os were tested too, unless a doubt says otherwise, but are taken as open shells only where all four functionals prefer that by 8 kJ/mol or more, since exact exchange favours it. Other singlet molecules are restricted and untested. r²SCAN has no exact exchange, and usually puts barriers too low. Spin–orbit coupling is left out, but for the levels of free O, OH and halogen atoms, which are from separate first-order PBE0 runs in our DFT code.", "CCSD(T)": "On restricted Hartree–Fock orbitals with a frozen core, in def2-TZVPP, plus MP2's change on going to def2-QZVPP. It isn't extrapolated to a complete basis. Transition metals' outer s and p shells, and the d shells of Ga to Br and In to I, are correlated in these valence bases with no counterpoise correction, which overbinds their saddles and complexes (by up to 26 kJ/mol, or 39%, in a few tests in MP2).", "thermal_terms": "Ideal gases at 1 bar, of rigid rotors with unscaled harmonic vibrations, each in one conformer. The entropy of modes under about 100 cm⁻¹ is damped by Grimme's formula. All the methods share these terms.", "rates": "Transition-state theory from the free reactants over each saddle, with Eckart's tunnelling. That is in series with their meeting, as hard spheres 5 Å across, and with the products' parting, by detailed balance with such a meeting (or for a single product, with its falling apart at kT/h). They're forward rates, in the limit of high pressure, with any complex in a steady state. An error of 10 kJ/mol changes one eightfold at 300 °C. The shared entropies' error can be tenfold too, and isn't in the spread."}, "known_errors": ["Against measurements on small molecules, ωB97M-V missed three of our five marks. Its reaction enthalpies are off by 7 kJ/mol on average (8%) in 27 cases with no transition metal, which passed, and by 20 (24%) in 14 with one, which missed. Its 16 rates of abstraction are off threefold on average, which passed. Its 12 other rates are off twentyfold, and their changes between like cases by 106%, which missed. The worst are its only two of transition metals: Ti(NMe2)4 with NH3 is ten million times too slow, for no known reason, and Fe(CO)4 with H2, which changes spin, 20,000 times too fast. Its 20 activation energies are off by 7 kJ/mol (42%), which missed. In that order CCSD(T), which lacks that Ti case, is off by 6%, 16%, elevenfold, eightfold and 21%. Four more cases have no calculated rate. Nearly all the rates are of silanes and germanes, and none is of Mo, W, Ru, Rh or Ir, nor of an exchange between centres, a silylation, an addition to an oxo or a transfer of O.", "In 47 random cases with a rate, most of them small, a separate search from other random starts gave one over ten times higher in 1 (2%), by 300,000 times, and over ten times lower in 2.", "DFT refines only the potential's lowest saddle for a stage, unless that fails. "], "molecules": {"VCl4": {"spin": "doublet", "reacting_bonds": ["V–Cl 2.12 Å, order 1.20"], "charges_e": ["V +0.34"], "dipole_D": 0.0, "symmetry_number": 12}, "HN(CH3)2": {"spin": "singlet", "reacting_bonds": ["H–N 1.01 Å, order 0.98"], "dipole_D": 1.07, "symmetry_number": 1}, "V(N(CH3)2)Cl3": {"spin": "doublet", "reacting_bonds": ["V–N 1.77 Å, order 1.28"], "charges_e": ["V +0.35"], "dipole_D": 4.88, "symmetry_number": 1}, "HCl": {"spin": "singlet", "reacting_bonds": ["H–Cl 1.28 Å, order 0.99"], "dipole_D": 1.26, "symmetry_number": 1}}, "reaction_enthalpy_at_298_K_kJ_mol": {"ωB97M-V": -18.5, "PW6B95-D3(BJ)": -13.3, "PBE0-D3(BJ)": -16.1, "r²SCAN-D4": -12.8, "CCSD(T)": -31.2, "range": "18.4 kJ/mol, 100% of their mean size", "signs": "agree"}, "of_which_zero_point_kJ_mol": -12.8, "reaction_entropy_at_298_K_J_mol_K": -3.2, "ωB97M-V_reaction_free_energy_at_1_bar_kJ_mol": {"100 °C": -17.0, "200 °C": -16.5, "300 °C": -16.1, "400 °C": -15.9}, "paths": [{"whole_spin": "doublet", "tries": 128, "path": "The lowest found. A lower one may exist.", "stages": [{"imaginary_mode_cm-1": "865i", "enthalpy_over_the_free_reactants_at_298_K_kJ_mol": {"ωB97M-V": 22.7, "PW6B95-D3(BJ)": 25.4, "PBE0-D3(BJ)": 11.9, "r²SCAN-D4": 7.9, "range": "17.5 kJ/mol, 103% of their mean size", "signs": "agree"}, "of_which_zero_point_kJ_mol": -12.1, "entropy_at_298_K_J_mol_K": -156.5, "parting": ["V–Cl 2.87 Å, order 0.35", "H–N 1.39 Å, order 0.26"], "forming": ["V–N 1.88 Å, order 0.94", "H–Cl 1.46 Å, order 0.66"], "charge_on_the_first_reactants_atoms_e": -0.25, "spin_on_them": 1.04, "structure_Å": "V 0.00 0.00 0.00; Cl 0.70 -1.97 -0.51; Cl -2.00 -0.35 0.66; Cl 1.32 0.60 1.57; Cl -0.75 2.76 -0.12; C -0.63 0.22 -2.77; H -0.30 -0.77 -3.13; H -1.65 0.14 -2.37; H -0.64 0.93 -3.61; N 0.27 0.70 -1.72; H -0.22 1.87 -1.16; C 1.66 0.87 -2.14; H 1.72 1.60 -2.97; H 2.08 -0.10 -2.48; H 2.26 1.25 -1.30"}], "lowest_complexes_found": [{"what": "the reactants' complex", "enthalpy_over_the_free_reactants_at_298_K_kJ_mol": {"ωB97M-V": -86.1, "PW6B95-D3(BJ)": -84.2, "PBE0-D3(BJ)": -84.9, "r²SCAN-D4": -81.9, "range": "4.2 kJ/mol, 5% of their mean size", "signs": "agree"}, "entropy_at_298_K_J_mol_K": -170.0, "parting": ["V–Cl 2.16 Å, order 1.10", "H–N 1.02 Å, order 0.94"], "forming": ["V–N 2.24 Å, order 0.44", "H–Cl 2.84 Å, order 0.00"], "charge_on_the_first_reactants_atoms_e": -0.23, "spin_on_them": 0.99}]}], "rates": {"°C": [100, 200, 300, 400], "log10_rate_constant_cm3_per_molecule_and_s": {"ωB97M-V": [-17.6, -16.9, -16.4, -15.9], "PW6B95-D3(BJ)": [-18.0, -17.2, -16.6, -16.2], "PBE0-D3(BJ)": [-16.1, -15.7, -15.4, -15.1], "r²SCAN-D4": [-15.6, -15.3, -15.0, -14.8], "range": [2.4, 1.9, 1.6, 1.4]}, "ωB97M-V_log10_chance_per_collision": [-8.2, -7.5, -7.0, -6.6], "ωB97M-V_limited_at_300_°C_by": "a saddle", "ωB97M-V_tunnelling_factor_at_the_highest_saddle": [1.7, 1.4, 1.2, 1.2]}, "run_times": ["search over shapes, conformers and spins, with the learned potential OrbMol-v2, 4 runs (2 to 13 atoms): 10 to 37 s each on 4 vCPUs (AMD EPYC, Intel Xeon).", "ωB97X-D3(BJ) relaxations and vibrations, and single points in four functionals, in PySCF (5 atoms): 1,473 s on 16 vCPUs (AMD EPYC).", "ωB97X-D3(BJ) relaxations and vibrations, and single points in four functionals, in PySCF, 2 runs (2 to 10 atoms): 8 to 95 s each on 4 vCPUs (AMD EPYC).", "ωB97X-D3(BJ) relaxations and vibrations, and single points in four functionals, in PySCF (13 atoms): 2,055 s on 8 vCPUs (AMD EPYC).", "search for a reaction's path, with the learned potential OrbMol-v2, 2 runs (15 atoms): 304 to 356 s each on 16 vCPUs (AMD EPYC).", "ωB97X-D3(BJ) saddle search and vibrations, and single points in four functionals, in PySCF (15 atoms): 3,069 s on 8 vCPUs (AMD EPYC).", "ωB97X-D3(BJ) relaxation of a complex, its vibrations, and single points in four functionals, in PySCF (15 atoms): 2,931 s on 8 vCPUs (AMD EPYC).", "CCSD(T) in a triple-zeta basis, and MP2 in that and a quadruple-zeta one, in PySCF (5 atoms): 1,259 s on 16 vCPUs (Intel Xeon).", "CCSD(T) in a triple-zeta basis, and MP2 in that and a quadruple-zeta one, in PySCF, 2 runs (2 to 10 atoms): 4 to 91 s each on 4 vCPUs (AMD EPYC).", "CCSD(T) in a triple-zeta basis, and MP2 in that and a quadruple-zeta one, in PySCF (13 atoms): 15,109 s on 32 vCPUs (AMD EPYC)."]}